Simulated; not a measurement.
{"formula": "AlSnP14", "space_group": "Pnma", "property": "Bader charges", "method": {"name": "r²SCAN, with Bader's analysis of the density", "program": "our DFT code", "known_error": "In our tests on over 100 crystals, our DFT code's and VASP's mean charges of an element differed by 0.01 e in the median, and by about 0.3 e at most, in perchlorates, where our DFT code's match a calculation with all the electrons."}, "notes": ["Sites are numbered by element in the order of the structure's list, and are given only where an element's atoms differ by 0.05 e or more.", "A Bader charge is not an oxidation state: in a salt it's usually smaller, and in an alloy it also counts how the atoms share the space.", "Our own script averages the atoms' charges, and gives any maximum of the density on a bond between two like atoms of a non-metal or metalloid to those atoms.", "Electrons between the atoms, as in an electride, count as an atom's unless the density has a maximum there.", "The values leave out spin–orbit coupling."], "values": {"mean_charges_e": {"Al": 2.12, "Sn": 0.86, "P": -0.21}, "charges_of_unlike_sites_e": {"P1": -0.71, "P2": -0.04, "P3": -0.68, "P4": -0.05, "P5": -0.06, "P6": -0.01, "P7": -0.01, "P8": -0.64, "P9": -0.03}, "mean_basin_volumes_Å3": {"Al": 7.3, "Sn": 25.6, "P": 21.5}}, "structure": {"cell": {"a": 12.822, "b": 9.761, "c": 10.687}, "sites": [["Al", "4c", 0.1703, 0.25, 0.0103], ["Sn", "4c", 0.3264, 0.25, 0.4205], ["P", "4c", 0.0254, 0.25, 0.1535], ["P", "4c", 0.0968, 0.25, 0.6066], ["P", "4c", 0.314, 0.25, 0.1595], ["P", "4c", 0.4514, 0.25, 0.7812], ["P", "8d", 0.0268, 0.5796, 0.1445], ["P", "8d", 0.0567, 0.0803, 0.2882], ["P", "8d", 0.0893, 0.5756, 0.5921], ["P", "8d", 0.1424, 0.0515, 0.8797], ["P", "8d", 0.1911, 0.0791, 0.682]], "relaxed_in": "r²SCAN", "starting_structure": "a guess, made by putting other elements into another crystal's structure, and relaxing or resizing it with learned potentials"}, "ground_state": {"method": "r²SCAN", "program": "our DFT code", "energy_above_hull_meV_per_atom": 68, "magnetic_order": "none"}, "notes_on_the_results": {"notes": ["The remaining notes are on the crystal's structure and ground state.", "The ground state's Fermi level lies about 0.4 eV above a gap of about 1.2 eV, with 4 electrons between them for every 64 atoms."]}, "run_times": {"this_property": ["Our DFT code, r²SCAN single point with Bader charges (64 atoms, 72 k-points): 59 s on 16 vCPUs (AMD EPYC)."]}}